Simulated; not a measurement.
{"material": "amorphous Mg₅₅Al₃₃Ti₇Si₅ oxide", "family": "silicate, aluminate and oxynitride glasses", "design": {"Al": 33, "Mg": 55, "Sr": 0, "La": 0, "Y": 0, "Sc": 0, "Ta": 0, "Ti": 7, "nitrogen": 0}, "nominal_atomic_percent": {"Mg": 24.07, "Al": 14.44, "Ti": 3.06, "Si": 2.19, "O": 56.24}, "method": "One small cell of this glass, which a learned potential quenched from the melt. r²SCAN in the DFT code relaxed the atoms without spin, in a cell whose volume the potential had set, and HSE06 was run on the result. A gap lies between a cell's highest filled and lowest empty levels at Γ, so tail and defect states count. The formation energy is from the elements' crystals and O₂ and N₂ molecules, with no correction. The quench is many orders of magnitude faster than any real melt's, and the glass has no hydrogen or pores, so a deposited film may be denser or lighter. This composition may crystallise or unmix when it is really melted.", "check_against_measurements": "None of these values has been checked against measurements.", "atoms_in_the_cell": {"Al": 12, "Mg": 19, "O": 45, "Si": 2, "Ti": 2}, "shows_crystalline_order": false, "formation_energy_ev_per_atom": -2.97, "r2scan_gap_ev": 3.512, "hse06_gap_ev": 4.92, "relaxation": {"converged": true, "steps": 6, "energy_change_ev": -0.086, "largest_force_left_ev_per_angstrom": 0.067}, "structure_from_the_learned_potential": {"cubic_cell_side_angstrom": 9.777, "positions_angstrom": {"Al": [[4.581, 8.116, 0.783], [2.409, 4.681, 9.26], [2.142, 1.105, 3.422], [1.064, 5.27, 2.309], [6.945, 5.957, 9.422], [6.881, 2.858, 3.982], [5.6, 0.244, 8.678], [0.568, 7.294, 4.458], [5.146, 6.316, 5.013], [8.557, 8.589, 8.761], [0.246, 9.663, 6.418], [0.643, 0.785, 0.601]], "Mg": [[3.697, 2.105, 0.833], [5.856, 5.412, 1.944], [2.425, 5.495, 6.106], [9.197, 7.555, 1.401], [8.971, 3.843, 0.663], [5.565, 3.608, 9.018], [2.26, 8.674, 9.214], [7.935, 5.411, 3.952], [4.959, 0.577, 3.571], [8.061, 1.86, 8.274], [6.774, 8.326, 6.11], [9.079, 0.521, 3.411], [2.345, 1.463, 7.849], [4.578, 6.694, 7.972], [7.349, 4.615, 6.646], [3.167, 8.665, 5.858], [2.94, 7.727, 3.121], [7.204, 0.89, 1.176], [3.959, 3.71, 3.888]], "O": [[1.082, 3.985, 6.14], [1.07, 4.992, 0.604], [5.451, 1.656, 9.722], [3.926, 2.047, 7.027], [3.165, 9.567, 4.086], [8.31, 7.003, 9.408], [8.818, 3.87, 7.987], [5.459, 9.277, 1.815], [7.046, 4.421, 0.494], [5.874, 0.331, 6.925], [0.259, 8.946, 9.669], [4.78, 7.602, 6.226], [3.556, 2.019, 2.813], [6.504, 9.097, 4.347], [8.142, 9.052, 2.105], [2.293, 0.941, 9.72], [4.932, 6.93, 3.293], [9.344, 4.295, 2.646], [0.072, 8.987, 4.775], [2.007, 4.404, 3.514], [2.767, 5.947, 8.073], [5.925, 4.166, 3.355], [4.442, 8.709, 8.876], [9.039, 1.866, 0.289], [2.943, 7.875, 1.166], [7.571, 6.561, 2.442], [0.945, 0.56, 2.277], [0.84, 7.008, 2.686], [6.883, 6.255, 5.389], [2.222, 7.169, 5.021], [5.578, 6.731, 0.475], [1.853, 9.391, 7.156], [8.613, 8.804, 7.05], [6.497, 2.796, 7.298], [5.54, 2.04, 4.887], [6.12, 5.451, 7.98], [8.159, 3.584, 4.979], [7.489, 1.668, 2.933], [1.637, 3.257, 8.448], [9.62, 5.783, 4.869], [0.043, 1.625, 7.114], [4.148, 4.945, 5.388], [7.299, 9.769, 9.128], [3.855, 3.992, 0.211], [0.86, 1.957, 4.377]], "Si": [[0.404, 3.256, 7.402], [5.41, 1.85, 6.503]], "Ti": [[6.657, 8.155, 2.856], [0.34, 3.736, 4.373]]}}, "structure_relaxed_by_dft": {"cubic_cell_side_angstrom": 9.777, "positions_angstrom": {"Al": [[4.584, 8.124, 0.794], [2.396, 4.684, 9.247], [2.154, 1.09, 3.405], [1.044, 5.273, 2.312], [6.947, 5.955, 9.45], [6.875, 2.865, 3.968], [5.61, 0.236, 8.688], [0.584, 7.301, 4.461], [5.125, 6.298, 5.009], [8.57, 8.574, 8.77], [0.25, 9.635, 6.424], [0.642, 0.789, 0.595]], "Mg": [[3.701, 2.116, 0.823], [5.857, 5.445, 1.987], [2.404, 5.507, 6.108], [9.197, 7.551, 1.417], [8.974, 3.843, 0.687], [5.57, 3.626, 9.023], [2.258, 8.666, 9.214], [7.953, 5.44, 3.982], [4.966, 0.58, 3.564], [8.066, 1.873, 8.256], [6.756, 8.294, 6.086], [9.065, 0.504, 3.384], [2.351, 1.45, 7.84], [4.569, 6.686, 7.971], [7.344, 4.634, 6.649], [3.178, 8.658, 5.854], [2.954, 7.712, 3.117], [7.2, 0.901, 1.17], [3.951, 3.717, 3.907]], "O": [[1.084, 3.969, 6.126], [1.064, 4.982, 0.61], [5.467, 1.663, 9.727], [3.927, 2.009, 7.0], [3.182, 9.574, 4.09], [8.315, 6.996, 9.431], [8.812, 3.857, 7.972], [5.449, 9.295, 1.818], [7.054, 4.428, 0.523], [5.905, 0.327, 6.932], [0.268, 8.95, 9.659], [4.786, 7.596, 6.229], [3.559, 2.027, 2.804], [6.535, 9.079, 4.324], [8.143, 9.063, 2.058], [2.295, 0.941, 9.719], [4.91, 6.913, 3.295], [9.333, 4.32, 2.669], [0.089, 9.009, 4.766], [1.991, 4.427, 3.525], [2.745, 5.963, 8.076], [5.897, 4.159, 3.357], [4.442, 8.713, 8.886], [9.03, 1.868, 0.292], [2.947, 7.893, 1.167], [7.564, 6.581, 2.473], [0.947, 0.541, 2.271], [0.846, 7.006, 2.686], [6.857, 6.235, 5.399], [2.238, 7.172, 5.007], [5.578, 6.737, 0.497], [1.859, 9.377, 7.152], [8.621, 8.759, 7.05], [6.471, 2.805, 7.308], [5.557, 2.025, 4.888], [6.122, 5.462, 8.006], [8.148, 3.592, 4.972], [7.488, 1.675, 2.923], [1.622, 3.247, 8.442], [9.619, 5.818, 4.9], [0.049, 1.609, 7.113], [4.123, 4.939, 5.409], [7.307, 9.749, 9.137], [3.843, 3.984, 0.179], [0.88, 1.989, 4.328]], "Si": [[0.402, 3.251, 7.389], [5.418, 1.838, 6.5]], "Ti": [[6.667, 8.173, 2.819], [0.339, 3.746, 4.367]]}}, "run_times": ["a learned potential's quench at 7 K/ps in LAMMPS, 4 melts to a run, 4 runs (400 to 402 atoms): 3,496 to 4,236 s each on 4 vCPUs (AMD EPYC).", "a learned potential's quench of 6 small cells in LAMMPS (80 atoms): 258 s on 4 vCPUs (AMD EPYC).", "r²SCAN relaxation, 6 runs (78 to 82 atoms): 31 to 88 s each on 16 vCPUs (AMD EPYC, Intel Xeon).", "r²SCAN single point, 6 runs (78 to 82 atoms): 6 to 10 s each on 16 vCPUs (AMD EPYC).", "HSE06 single point, 6 runs (78 to 82 atoms): 16 to 28 s each on 16 vCPUs (AMD EPYC)."]}